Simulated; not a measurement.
{"formula": "SrAl2C2", "space_group": "P-3m1", "property": "dielectric response", "method": {"name": "r²SCAN perturbation theory, at 0 K", "program": "dft", "known_error": "In our tests against measurements, in r²SCAN, electronic permittivities of main-group and closed-shell compounds were typically 4% too high (65 crystals), and static ones under 20 were 4% off (85, mostly measured at room temperature)."}, "notes": ["In our tests on crystals that have gaps under 1.5 eV and no Pb or Bi, the electronic permittivity was up to 40% off.", "The indices and the reflectance, at normal incidence, hold well below the gap and above the vibrations, and the polarisability is by Clausius and Mossotti's relation. A single permittivity is a mean over directions, and the single index and the reflectance follow from the mean electronic permittivity. The principal indices are listed lowest first, and the birefringence is their spread.", "Tensors have x along a and y in the plane of a and b, and a Born tensor is that of the atom at its site's listed position, with a row for each direction of the field.", "The listed frequencies are harmonic, at Γ and transverse, with each degenerate set given once. Stability away from Γ wasn't calculated."], "caution": "Some of these results are doubtful; see the notes after them.", "structure": {"cell": {"a": 3.519, "c": 6.584}, "sites": [["Sr", "1a", 0, 0, 0], ["Al", "2d", "1/3", "2/3", 0.3732], ["C", "2d", "1/3", "2/3", 0.6987]], "relaxed_in": "r²SCAN", "starting_structure": "a guess, made by putting other elements into another crystal's structure, and relaxing or resizing it with learned potentials"}, "values": {"static_permittivity": 19.3, "electronic_permittivity": 8.66, "ionic_permittivity": 10.7, "refractive_index": 2.94, "principal_refractive_indices": [2.88, 2.88, 3.063], "birefringence": 0.183, "reflectance_below_the_gap": 0.243, "electronic_polarisability_Å3_per_formula_unit": 12.1, "static_permittivity_tensor": [[16.6, 0, 0], [0, 16.6, 0], [0, 0, 24.7]], "electronic_permittivity_tensor": [[8.29, 0, 0], [0, 8.29, 0], [0, 0, 9.38]], "born_charges_e": [{"site": "Sr", "mean": 2.75, "tensor": [[2.28, 0, 0], [0, 2.28, 0], [0, 0, 3.68]]}, {"site": "Al", "mean": 2.0, "tensor": [[2.21, 0, 0], [0, 2.21, 0], [0, 0, 1.6]]}, {"site": "C", "mean": -3.38, "tensor": [[-3.35, 0, 0], [0, -3.35, 0], [0, 0, -3.44]]}], "infrared_active_frequencies_cm-1": [145, 225, 521, 555], "permittivity_that_each_adds": [2.27, 3.85, 1.26, 3.29], "other_optical_frequencies_cm-1": [296, 406, 546, 579], "highest_polar_longitudinal_frequency_cm-1": 704}, "ground_state": {"method": "r²SCAN", "program": "dft", "energy_above_hull_meV_per_atom": 0, "magnetic_order": "none"}, "notes_on_the_results": {"notes": ["The k-mesh may be coarse for the vibrations. It wasn't refined further, since a small error in their forces would change the static permittivity by under 4%.", "Of the 10.7 that the ions add to the mean permittivity, 3.85 comes from the vibration at 225 cm⁻¹ (kinetic energy 44% Sr, 36% C and 20% Al), 3.29 from that at 555 cm⁻¹ (71% C and 29% Al) and 2.27 from that at 145 cm⁻¹ (47% Sr, 38% Al and 15% C). The polar vibrations' mean frequency, weighted by what each adds and taken over inverse squares, is 232 cm⁻¹.", "The lowest optical vibration's kinetic energy is 47% Sr, 38% Al and 15% C, and the highest one's 95% C.", "The structure's symmetry forbids piezoelectricity.", "The remaining notes are on the crystal's structure and ground state.", "At its size, the gap in r²SCAN is typically 20 to 40% too narrow, by our tests, and can be under half the real one."]}, "run_times": {"this_property": ["r²SCAN DFPT Γ-point phonons, permittivity and Born charges with their ground state (5 atoms, 243 k-points, 1,125-point k-mesh for the density and further k-points of its own for the field's response): 24 s on 4 vCPUs (AMD EPYC)."]}}